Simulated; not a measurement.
{"formula": "V5B2Sb", "space_group": "I4/mcm", "property": "plasma frequency and Fermi velocity", "method": {"name": "r²SCAN", "program": "The DFT code and BoltzTraP2 26.3.1", "known_error": "In our tests on 28 metals, its plasma frequencies missed the measured ones by 13% in the median and were mostly too high, most of all in the magnets Fe and FeSn, at 1.7 and 2.6 times the measured."}, "notes": ["BoltzTraP2 interpolated the bands from 918 irreducible k-points. The sums over the Fermi surface are at 300 K, without spin–orbit coupling. The plasma frequency is Drude's, unscreened. All electrons are taken to have one mean free path λ, which isn't calculated. Correlations that make electrons heavier are left out.", "These are the figures of the magnetic order that is given, and can change much with that order."], "caution": "The crystal's structure or ground state is in some doubt; see the notes after the results.", "values": {"plasma_frequency_eV": 1.98, "rms_fermi_velocity_1e5_m_per_s": 2.18, "resistivity_times_mean_free_path_1e-16_ohm_m2": 30.5, "lowest_plasma_frequency_eV": 1.81, "highest_plasma_frequency_eV": 2.29, "resistivity_times_mean_free_path_along_best_axis_1e-16_ohm_m2": 22.2, "resistivity_times_mean_free_path_along_worst_axis_1e-16_ohm_m2": 37.6}, "structure": {"cell": {"a": 5.887, "c": 11.356}, "sites": [["V", "4c", 0, 0, 0], ["V", "16l", 0.1667, 0.6667, 0.1254], ["B", "8h", 0.3823, 0.8823, 0], ["Sb", "4a", 0, 0, 0.25]], "relaxed_in": "r²SCAN", "starting_structure": "a guess, made by putting other elements into a known structure and scaling its cell"}, "ground_state": {"method": "r²SCAN", "program": "dft", "energy_above_hull_meV_per_atom": 93, "magnetic_order": "antiferromagnetic", "kind_of_order_is_decided_in_this_method": false}, "notes_on_the_results": {"notes": ["The plasma frequency is 1.81 eV in the ab plane and 2.29 along c, with a root mean square of 1.98. On their own k-mesh, these sums have 0.39 states per eV and atom at the Fermi level.", "The resistivity times λ is 37.6 × 10⁻¹⁶ Ω m² in the ab plane and 22.2 along c, with a harmonic mean of 30.5.", "The remaining notes are on the crystal's structure and ground state.", "The magnetic order is undecided, since the lowest states are too close to rank with confidence. DFT often gives a metal weak moments that the real one lacks, so this one's may not be real."]}, "run_times": {"this_property": ["r²SCAN single point with band energies, 12 runs (32 atoms, 216 k-points, spin-polarised): from 32 s (bands at 30 k-points) to 6.0 min (bands at 320 k-points) on 16 vCPUs, summing to 31 min.", "BoltzTraP2, band interpolation and Boltzmann transport, 5 runs (32 atoms, 36 bands): from 6 s (30 irreducible k-points) to 18 s (918 irreducible k-points) on 4 vCPUs (AMD EPYC), summing to 44 s.", "Together these used 8.2 vCPU-hours."]}}